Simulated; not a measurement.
{"subject": "Diffusion of H along the coincidence interface of Ir(111) with two sheets of graphene", "series": ["Solutes and the host's own atoms diffusing along the coincidence interface of Ir(111) with two sheets of graphene, in which the moving element changes", "Diffusion of H along interfaces of Ir (fcc), in which the liner or cap changes"], "method": "Plane-wave PAW r²SCAN+rVV10, at a cutoff of 570 eV, with no spin–orbit coupling, zero-point energy, tunnelling or entropy. The periodic cell has 142 sites and one defect, 9.8 Å from its images. Its size is fixed, as are the atoms at its second interface, 14.4 Å away through the Ir and 6.8 Å on the other side. The sheets were kept from sliding as a whole. The perfect crystal's cell has 108 sites, and meshes that are about as dense. A learned potential proposed the defect's forms and the hops between them, some of several atoms at once, from 4.5 Å into the Ir, where heights are negative, to 1.0 Å beyond the interface. The guest wasn't tried on the sites of the C or inside that, where it may lie lower. An optimiser of ours then relaxed on r²SCAN+rVV10's forces the forms that might be lowest, and the forms and saddles of the lowest routes, aiming at 0.03 eV/Å, on 6 k-points and with a Gaussian smearing of 0.25 eV. Those runs had no spin. Hops in which atoms pass from site to site in a ring round the cell were left out. Each relaxed hop was traced from end to end, in steps that move no atom by more than about 0.7 Å, so a short one may have no points but its ends and its top. No frequencies were calculated. Each energy is a single point on 36 k-points, with a search for lower electronic states, extrapolated from a smearing of 0.15 eV. There the program solves a few k-points and interpolates to the rest, and the search's trials take a coarser mesh. The other methods are such single points on r²SCAN+rVV10's deciding structures, on 36 k-points, scaled to their own volume of Ir: rev-vdW-DF2 (480 eV, lengths × 1.0068) and RPBE+D4 (480 eV, lengths × 0.9969). Lengths, charges and moments are r²SCAN+rVV10's. A route is a chain of hops that carries H on without end, at least partly along the named direction, and its migration barrier is its highest point over that defect's lowest form. Each activation energy counts from the lowest state in its own cell, so where the interface binds the mover it can have a higher one than the crystal and still carry more. An activation energy adds the cost of forming that defect from the lowest state of H in the same cell, with the host's atoms taken from or given to the perfect crystal. H was made to travel only as an interstitial.", "known_errors": "In random cases without a gap, a second search, twice as hard and on another potential, changed the easiest direction's value by 0.03 eV on average (2% of the mean value), and by over 0.1 eV in 4 of 32, and the other direction's by 0.02 eV on average (1% of the mean value), and by over 0.1 eV in 3 of 32. In tests, mostly of metals' grain boundaries, a new search in a cell of about twice the area changed the easiest direction's value by 0.15 eV on average (8% of the mean value), and by over 0.1 eV in 7 of 12, and the other direction's by 0.13 eV on average (6% of the mean value), and by over 0.1 eV in 3 of 11. One ordered boundary or interface at 0 K isn't a real one, which is more disordered and has many routes.", "lab_check": "This sort missed its lab check, of activation energies along wires' interfaces. Differences between liners or caps were off by 0.39 eV, or 128% of their measured size. Real liners and caps are often amorphous, and ours are crystals.", "clean_interface": {"method": "r²SCAN+rVV10", "surface_cells_of_wire_and_partner": [13, 16], "angle_between_their_shortest_lattice_vectors_deg": 13.9, "wire_strain_percent": 0, "partner_principal_strains_percent": [-0.5, -0.5], "wire_thickness_A": 14.4, "partner_thickness_A": 6.8, "wire_atoms_in_a_full_layer": 13, "wire_atoms_added_at_the_interface": 0, "wires_outer_layers": [{"atoms": 13, "spacing_from_the_partners_first_layer_A": 3.46}], "pairs_across_the_interface": {"Ir-C": {"shortest_A": 3.44}}, "work_of_separation_J_m2": 0.58, "work_of_parting_one_layer_within_the_wire_J_m2": 6.01, "found_by": "learned potentials' searches over translations and the number of the wire's atoms, with the lowest forms relaxed in r²SCAN+rVV10. The orientation and termination were chosen, and the interface was kept sharp."}, "in_the_perfect_crystal": [{"defect": "H on a site", "searched": {"PET-MAD": {"starts": 5, "forms": 1}, "r²SCAN+rVV10": {"forms": 1}}, "forms": [{"form": "A", "H": {"neighbours_A": {"Ir": [1.84, 1.84, 1.84]}, "next_atom_beyond_those_A": 2.96, "Voronoi_volume_A3": 12.3, "from_the_nearest_Ir_site_A": 1.25, "Bader_charge_e": -0.07}, "over_the_lowest_form_eV": {"r²SCAN+rVV10": 0.0}}], "lowest_form_over_the_lowest_state_of_H_here_eV": {"r²SCAN+rVV10": 0.84, "rev-vdW-DF2": 0.84, "RPBE+D4": 1.57}}, {"defect": "H as an interstitial", "searched": {"PET-MAD": {"starts": 23, "forms": 2, "paths": 8}, "r²SCAN+rVV10": {"forms": 2, "paths": 1}}, "forms": [{"form": "A", "H": {"neighbours_A": {"Ir": [1.95, 1.95, 1.96, 1.97, 1.97, 1.97]}, "next_atom_beyond_those_A": 3.32, "Voronoi_volume_A3": 7.5, "Bader_charge_e": -0.02}, "over_the_lowest_form_eV": {"r²SCAN+rVV10": 0.0}}, {"form": "B", "H": {"neighbours_A": {"Ir": [1.76, 1.76, 1.76, 1.76]}, "next_atom_beyond_those_A": 3.18, "Voronoi_volume_A3": 8.6, "Bader_charge_e": -0.19}, "over_the_lowest_form_eV": {"r²SCAN+rVV10": 0.2}}], "lowest_form_over_the_lowest_state_of_H_here_eV": {"r²SCAN+rVV10": 0.0, "rev-vdW-DF2": 0.0, "RPBE+D4": 0.0}, "main_hops": [{"hop": 1, "between_forms": ["A", "B"], "atoms_that_move_A": [["H", 1.67]], "H_at_the_top": {"neighbours_A": {"Ir": [1.69, 1.69, 1.69]}, "next_atom_beyond_those_A": 2.21, "Voronoi_volume_A3": 8.4, "Bader_charge_e": -0.14}, "top_over_its_two_ends_eV": {"r²SCAN+rVV10": [0.33, 0.14]}, "top_over_the_lowest_form_eV": {"r²SCAN+rVV10": 0.33}}], "lowest_route_in_any_direction": {"hops_in_a_repeat": 2, "repeat_A": 2.72, "highest_hop": 1, "migration_barrier_eV": {"r²SCAN+rVV10": 0.33, "rev-vdW-DF2": 0.31, "RPBE+D4": 0.45}}}], "at_the_interface": [{"defect": "H on a site", "searched": {"PET-MAD": {"starts": 26, "forms": 8}, "r²SCAN+rVV10": {"forms": 6}}, "forms": [{"form": "A", "H": {"height_A": -0.95, "neighbours_A": {"Ir": [1.77, 1.78]}, "next_atom_beyond_those_A": 2.86, "Voronoi_volume_A3": 17.1, "from_the_nearest_Ir_site_A": 1.74, "Bader_charge_e": -0.16}, "over_the_lowest_form_eV": {"r²SCAN+rVV10": 0.0}}, {"form": "B", "H": {"height_A": -0.97, "neighbours_A": {"Ir": [1.78, 1.78]}, "next_atom_beyond_those_A": 2.8, "Voronoi_volume_A3": 17.2, "from_the_nearest_Ir_site_A": 1.74, "Bader_charge_e": -0.16}, "over_the_lowest_form_eV": {"r²SCAN+rVV10": 0.01}}, {"form": "C", "H": {"height_A": -0.91, "neighbours_A": {"Ir": [1.77, 1.77]}, "next_atom_beyond_those_A": 2.76, "Voronoi_volume_A3": 17.0, "from_the_nearest_Ir_site_A": 1.73, "Bader_charge_e": -0.13}, "over_the_lowest_form_eV": {"r²SCAN+rVV10": 0.06}}], "lowest_form_over_the_lowest_state_of_H_here_eV": {"r²SCAN+rVV10": 1.47, "rev-vdW-DF2": 1.37, "RPBE+D4": 1.83}}, {"defect": "H as an interstitial", "searched": {"PET-MAD": {"starts": 103, "forms": 31, "paths": 243}, "r²SCAN+rVV10": {"forms": 10, "paths": 4, "further_tops_looked_at": 16}}, "forms": [{"form": "A", "H": {"height_A": -0.75, "neighbours_A": {"Ir": [1.87, 1.88, 1.88]}, "next_atom_beyond_those_A": 2.57, "Voronoi_volume_A3": 12.7, "Bader_charge_e": -0.16}, "over_the_lowest_form_eV": {"r²SCAN+rVV10": 0.0}}, {"form": "B", "H": {"height_A": -0.75, "neighbours_A": {"Ir": [1.87, 1.87, 1.88]}, "next_atom_beyond_those_A": 2.64, "Voronoi_volume_A3": 12.6, "Bader_charge_e": -0.16}, "over_the_lowest_form_eV": {"r²SCAN+rVV10": 0.01}}, {"form": "C", "H": {"height_A": -0.75, "neighbours_A": {"Ir": [1.87, 1.87, 1.88]}, "next_atom_beyond_those_A": 2.73, "Voronoi_volume_A3": 12.4, "Bader_charge_e": -0.16}, "over_the_lowest_form_eV": {"r²SCAN+rVV10": 0.01}}, {"form": "D", "H": {"height_A": -0.76, "neighbours_A": {"Ir": [1.86, 1.87, 1.87]}, "next_atom_beyond_those_A": 2.6, "Voronoi_volume_A3": 12.6, "Bader_charge_e": -0.12}, "over_the_lowest_form_eV": {"r²SCAN+rVV10": 0.03}}, {"form": "E", "H": {"height_A": -0.76, "neighbours_A": {"Ir": [1.86, 1.86, 1.87]}, "next_atom_beyond_those_A": 2.58, "Voronoi_volume_A3": 12.6, "Bader_charge_e": -0.12}, "over_the_lowest_form_eV": {"r²SCAN+rVV10": 0.04}}], "lowest_form_over_the_lowest_state_of_H_here_eV": {"r²SCAN+rVV10": 0.0, "rev-vdW-DF2": 0.0, "RPBE+D4": 0.0}, "main_hops": [{"hop": 1, "between_forms": ["A", "B"], "atoms_that_move_A": [["H", 2.71]], "H_at_the_top": {"height_A": -0.62, "neighbours_A": {"Ir": [1.77, 1.77]}, "next_atom_beyond_those_A": 2.47, "Voronoi_volume_A3": 12.8, "Bader_charge_e": -0.11}, "top_over_its_two_ends_eV": {"r²SCAN+rVV10": [0.07, 0.07]}, "top_over_the_lowest_form_eV": {"r²SCAN+rVV10": 0.07}}, {"hop": 2, "between_forms": ["E", "B"], "atoms_that_move_A": [["H", 1.57]], "H_at_the_top": {"height_A": -0.62, "neighbours_A": {"Ir": [1.77, 1.77]}, "next_atom_beyond_those_A": 2.45, "Voronoi_volume_A3": 12.9, "Bader_charge_e": -0.11}, "top_over_its_two_ends_eV": {"r²SCAN+rVV10": [0.04, 0.08]}, "top_over_the_lowest_form_eV": {"r²SCAN+rVV10": 0.08}}, {"hop": 3, "between_forms": ["C", "B"], "atoms_that_move_A": [["H", 2.71]], "H_at_the_top": {"height_A": -0.63, "neighbours_A": {"Ir": [1.77, 1.77]}, "next_atom_beyond_those_A": 2.45, "Voronoi_volume_A3": 12.6, "Bader_charge_e": -0.11}, "top_over_its_two_ends_eV": {"r²SCAN+rVV10": [0.07, 0.08]}, "top_over_the_lowest_form_eV": {"r²SCAN+rVV10": 0.08}}, {"hop": 4, "between_forms": ["C", "E"], "atoms_that_move_A": [["H", 1.57]], "H_at_the_top": {"height_A": -0.62, "neighbours_A": {"Ir": [1.76, 1.77]}, "next_atom_beyond_those_A": 2.44, "Voronoi_volume_A3": 12.9, "Bader_charge_e": -0.11}, "top_over_its_two_ends_eV": {"r²SCAN+rVV10": [0.08, 0.04]}, "top_over_the_lowest_form_eV": {"r²SCAN+rVV10": 0.09}}], "lowest_route_along_[-101]": {"hops_in_a_repeat": 5, "repeat_A": {"[-101]": 9.49, "[1-21]": 2.35}, "highest_hop": 4, "migration_barrier_eV": {"r²SCAN+rVV10": 0.09, "rev-vdW-DF2": 0.06, "RPBE+D4": 0.09}}, "lowest_route_along_[1-21]": {"hops_in_a_repeat": 5, "repeat_A": {"[-101]": 9.49, "[1-21]": 2.35}, "highest_hop": 4, "migration_barrier_eV": {"r²SCAN+rVV10": 0.09, "rev-vdW-DF2": 0.06, "RPBE+D4": 0.09}}}], "result": {"in the perfect crystal": {"carried_in_r²SCAN+rVV10_by": "H as an interstitial", "activation_energy_eV": {"r²SCAN+rVV10": 0.33, "rev-vdW-DF2": 0.31, "RPBE+D4": 0.45}}, "along [-101]": {"carried_in_r²SCAN+rVV10_by": "H as an interstitial", "activation_energy_eV": {"r²SCAN+rVV10": 0.09, "rev-vdW-DF2": 0.06, "RPBE+D4": 0.09}}, "along [1-21]": {"carried_in_r²SCAN+rVV10_by": "H as an interstitial", "activation_energy_eV": {"r²SCAN+rVV10": 0.09, "rev-vdW-DF2": 0.06, "RPBE+D4": 0.09}}, "segregation_energy_eV_negative_if_bound": {"r²SCAN+rVV10": -1.47, "rev-vdW-DF2": -1.38, "RPBE+D4": -1.33}, "easiest_top_over_the_lowest_state_in_the_perfect_crystal_eV": {"r²SCAN+rVV10": -1.38, "rev-vdW-DF2": -1.32, "RPBE+D4": -1.24}, "easiest_direction_less_the_perfect_crystal_eV": {"r²SCAN+rVV10": -0.25, "rev-vdW-DF2": -0.25, "RPBE+D4": -0.35}, "agreement": "The methods agree on the sign. In r²SCAN+rVV10, rev-vdW-DF2 and RPBE+D4 the activation energy is lower along the interface. They span 0.10 eV, or 29% of the largest.", "with_the_segregation_energy_counted": {"about": "That difference plus the segregation energy is the change in the activation energy of the flux of H, while it's dilute and in equilibrium with the perfect crystal. A strongly bound one soon fills its sites, and then gains less.", "easiest_direction_less_the_perfect_crystal_eV": {"r²SCAN+rVV10": -1.72, "rev-vdW-DF2": -1.63, "RPBE+D4": -1.68}, "agreement": "The methods agree on the sign. In r²SCAN+rVV10, rev-vdW-DF2 and RPBE+D4 that flux has a lower activation energy along the interface. They span 0.09 eV, or 5% of the largest."}, "log10_rates": {"about": "The common logarithm of (kT/h) exp(−E/kT), per second, with that activation energy as E. The prefactor is assumed, and entropies and correlation are left out, so it may be off by a few powers of ten.", "at_100_C": {"easiest direction": {"r²SCAN+rVV10": 11.7, "rev-vdW-DF2": 12.1, "RPBE+D4": 11.7, "spread": 0.4}, "perfect crystal": {"r²SCAN+rVV10": 8.4, "rev-vdW-DF2": 8.7, "RPBE+D4": 6.8, "spread": 1.9}}, "at_400_C": {"easiest direction": {"r²SCAN+rVV10": 12.5, "rev-vdW-DF2": 12.7, "RPBE+D4": 12.5, "spread": 0.2}, "perfect crystal": {"r²SCAN+rVV10": 10.7, "rev-vdW-DF2": 10.8, "RPBE+D4": 9.8, "spread": 1.0}}}}, "structures": {"of": "H as an interstitial, at the interface, relaxed in r²SCAN+rVV10", "cell_A": [[9.4881, 2.3477, 0.0], [-6.7772, 7.0431, 0.0], [0.0, 0.0, 21.2201]], "interface_at_z_A": 10.61, "symbols": "Ir Ir Ir Ir Ir Ir Ir Ir Ir Ir Ir Ir Ir C C C C C C C C C C C C C C C C C C C C C C C C C C C C C C C C Ir Ir Ir Ir Ir Ir Ir Ir Ir Ir Ir Ir Ir Ir Ir Ir Ir Ir Ir Ir Ir Ir Ir Ir Ir Ir Ir Ir Ir Ir Ir Ir Ir Ir Ir Ir Ir Ir Ir Ir Ir Ir Ir Ir Ir Ir Ir Ir Ir Ir Ir Ir Ir Ir Ir Ir Ir Ir Ir Ir Ir Ir Ir Ir Ir C C C C C C C C C C C C C C C C C C C C C C C C C C C C C C C C H", "lowest_form_A": [[2.71, 9.38, 19.13], [-1.36, 2.33, 19.13], [-2.71, 4.68, 19.13], [-4.07, 7.03, 19.13], [1.35, 2.34, 19.13], [0.0, 4.69, 19.13], [-1.36, 7.03, 19.13], [4.06, 2.34, 19.13], [2.71, 4.69, 19.13], [1.36, 7.03, 19.13], [6.78, 2.33, 19.13], [5.42, 4.68, 19.13], [4.07, 7.03, 19.13], [-4.4, 7.62, 15.68], [3.39, 1.55, 15.66], [-2.71, 5.86, 15.68], [-1.7, 6.84, 15.68], [-2.03, 8.21, 15.66], [5.76, 2.14, 15.66], [-1.02, 4.1, 15.68], [-0.0, 5.08, 15.68], [-0.34, 6.44, 15.68], [0.68, 7.42, 15.68], [0.34, 8.79, 15.68], [8.13, 2.73, 15.68], [0.68, 2.34, 15.68], [1.7, 3.31, 15.66], [1.36, 4.68, 15.66], [2.37, 5.66, 15.66], [2.03, 7.03, 15.68], [3.05, 8.01, 15.68], [2.71, 9.38, 15.7], [1.02, 0.97, 15.68], [3.05, 2.92, 15.64], [4.07, 3.9, 15.63], [3.73, 5.27, 15.64], [4.74, 6.25, 15.66], [4.4, 7.62, 15.68], [-4.07, 6.25, 15.68], [5.42, 3.51, 15.64], [6.44, 4.49, 15.66], [6.1, 5.86, 15.66], [-2.37, 4.49, 15.68], [7.79, 4.1, 15.68], [-0.68, 2.73, 15.68], [-5.42, 6.25, 0.08], [-0.0, 1.56, 0.08], [-1.36, 3.9, 0.08], [-2.71, 6.25, 0.08], [2.71, 1.56, 0.08], [1.35, 3.9, 0.08], [-0.0, 6.25, 0.08], [5.42, 1.56, 0.08], [4.07, 3.9, 0.08], [2.71, 6.25, 0.08], [1.35, 8.6, 0.08], [6.78, 3.9, 0.08], [5.42, 6.25, 0.08], [-4.07, 5.47, 2.28], [1.35, 0.77, 2.28], [-0.0, 3.12, 2.28], [-1.36, 5.47, 2.28], [-2.71, 7.81, 2.28], [2.71, 3.12, 2.28], [1.35, 5.47, 2.28], [0.0, 7.82, 2.28], [5.42, 3.12, 2.28], [4.07, 5.47, 2.28], [2.71, 7.82, 2.28], [8.13, 3.12, 2.28], [-2.71, 3.12, 2.28], [-2.71, 4.68, 4.5], [-4.07, 7.03, 4.51], [1.36, 2.34, 4.5], [-0.0, 4.68, 4.5], [-1.36, 7.03, 4.5], [4.07, 2.34, 4.5], [2.71, 4.68, 4.5], [1.35, 7.03, 4.51], [6.78, 2.34, 4.51], [5.42, 4.68, 4.5], [4.07, 7.03, 4.5], [2.71, 9.38, 4.51], [-1.36, 2.34, 4.51], [-1.36, 3.9, 6.7], [-2.71, 6.25, 6.7], [2.71, 1.55, 6.7], [1.36, 3.9, 6.7], [0.0, 6.25, 6.7], [5.42, 1.55, 6.7], [4.07, 3.9, 6.7], [2.71, 6.25, 6.7], [1.36, 8.6, 6.71], [6.78, 3.9, 6.7], [5.42, 6.25, 6.7], [-5.42, 6.25, 6.71], [-0.0, 1.55, 6.71], [0.0, 3.14, 8.88], [-1.36, 5.47, 8.88], [-2.71, 7.81, 8.88], [2.71, 3.12, 8.88], [1.35, 5.47, 8.88], [-0.02, 7.81, 8.88], [5.42, 3.12, 8.88], [4.07, 5.46, 8.88], [2.71, 7.77, 8.89], [8.09, 3.14, 8.89], [-2.71, 3.12, 8.88], [-4.05, 5.46, 8.88], [1.39, 0.79, 8.89], [-4.41, 7.62, 12.38], [-3.05, 7.23, 12.35], [-2.71, 5.86, 12.34], [-1.36, 5.47, 12.33], [-2.03, 8.21, 12.34], [-0.68, 7.82, 12.35], [-1.02, 4.1, 12.34], [0.34, 3.71, 12.34], [-0.34, 6.45, 12.34], [1.02, 6.06, 12.35], [0.34, 8.79, 12.38], [1.7, 8.4, 12.41], [0.68, 2.34, 12.38], [2.03, 1.95, 12.36], [1.36, 4.68, 12.34], [2.71, 4.29, 12.33], [2.03, 7.03, 12.38], [3.39, 6.64, 12.36], [2.71, 9.38, 12.43], [-5.42, 6.64, 12.41], [3.05, 2.92, 12.33], [4.4, 2.53, 12.33], [3.73, 5.27, 12.33], [5.08, 4.88, 12.33], [4.4, 7.62, 12.38], [-3.73, 4.88, 12.34], [5.42, 3.51, 12.33], [6.78, 3.12, 12.36], [6.1, 5.86, 12.34], [-2.03, 3.12, 12.35], [7.79, 4.1, 12.38], [-0.34, 1.36, 12.41], [0.0, -0.01, 9.86]], "top_of_the_easiest_route_A": [[2.71, 9.38, 19.13], [-1.36, 2.33, 19.13], [-2.71, 4.68, 19.13], [-4.07, 7.03, 19.13], [1.35, 2.34, 19.13], [0.0, 4.69, 19.13], [-1.36, 7.03, 19.13], [4.06, 2.34, 19.13], [2.71, 4.69, 19.13], [1.36, 7.03, 19.13], [6.78, 2.33, 19.13], [5.42, 4.68, 19.13], [4.07, 7.03, 19.13], [-4.4, 7.62, 15.68], [3.39, 1.55, 15.66], [-2.71, 5.86, 15.68], [-1.7, 6.84, 15.68], [-2.03, 8.21, 15.66], [5.76, 2.14, 15.66], [-1.02, 4.1, 15.68], [0.0, 5.08, 15.68], [-0.34, 6.44, 15.68], [0.68, 7.42, 15.68], [0.34, 8.79, 15.68], [8.13, 2.73, 15.68], [0.68, 2.34, 15.68], [1.7, 3.31, 15.66], [1.36, 4.68, 15.66], [2.37, 5.66, 15.66], [2.03, 7.03, 15.68], [3.05, 8.01, 15.68], [2.71, 9.38, 15.7], [1.02, 0.97, 15.68], [3.05, 2.92, 15.64], [4.07, 3.9, 15.63], [3.73, 5.27, 15.64], [4.74, 6.25, 15.66], [4.4, 7.62, 15.68], [-4.07, 6.25, 15.68], [5.42, 3.51, 15.64], [6.44, 4.49, 15.66], [6.1, 5.86, 15.66], [-2.37, 4.49, 15.68], [7.79, 4.1, 15.68], [-0.68, 2.73, 15.68], [-5.42, 6.25, 0.08], [-0.0, 1.55, 0.08], [-1.36, 3.9, 0.08], [-2.71, 6.25, 0.08], [2.71, 1.55, 0.08], [1.35, 3.9, 0.08], [-0.0, 6.25, 0.08], [5.42, 1.56, 0.08], [4.06, 3.9, 0.08], [2.71, 6.25, 0.08], [1.36, 8.6, 0.08], [6.78, 3.9, 0.08], [5.42, 6.25, 0.08], [-4.07, 5.47, 2.28], [1.36, 0.77, 2.28], [-0.0, 3.12, 2.28], [-1.36, 5.47, 2.28], [-2.71, 7.82, 2.28], [2.71, 3.12, 2.28], [1.35, 5.47, 2.28], [-0.0, 7.81, 2.28], [5.42, 3.12, 2.28], [4.07, 5.47, 2.28], [2.71, 7.82, 2.28], [8.13, 3.12, 2.28], [-2.71, 3.12, 2.28], [-2.71, 4.68, 4.51], [-4.07, 7.03, 4.5], [1.35, 2.34, 4.5], [0.0, 4.68, 4.5], [-1.36, 7.03, 4.5], [4.07, 2.34, 4.5], [2.71, 4.68, 4.5], [1.36, 7.03, 4.5], [6.78, 2.34, 4.5], [5.42, 4.68, 4.5], [4.07, 7.03, 4.51], [2.71, 9.38, 4.5], [-1.36, 2.34, 4.51], [-1.35, 3.9, 6.71], [-2.71, 6.24, 6.7], [2.71, 1.55, 6.7], [1.35, 3.9, 6.7], [-0.0, 6.24, 6.7], [5.42, 1.55, 6.7], [4.07, 3.9, 6.7], [2.71, 6.25, 6.71], [1.35, 8.6, 6.7], [6.78, 3.9, 6.7], [5.42, 6.25, 6.7], [-5.42, 6.25, 6.7], [-0.0, 1.56, 6.7], [0.02, 3.09, 8.9], [-1.37, 5.49, 8.9], [-2.71, 7.81, 8.87], [2.72, 3.12, 8.88], [1.38, 5.49, 8.87], [-0.0, 7.82, 8.87], [5.42, 3.12, 8.88], [4.06, 5.47, 8.88], [2.71, 7.82, 8.87], [8.13, 3.11, 8.87], [-2.74, 3.1, 8.87], [-4.08, 5.46, 8.87], [1.36, 0.77, 8.87], [-4.41, 7.62, 12.36], [-3.05, 7.23, 12.36], [-2.71, 5.86, 12.37], [-1.36, 5.47, 12.39], [-2.04, 8.21, 12.34], [-0.68, 7.82, 12.36], [-1.02, 4.1, 12.42], [0.34, 3.71, 12.4], [-0.34, 6.45, 12.38], [1.01, 6.06, 12.37], [0.34, 8.79, 12.36], [1.69, 8.4, 12.38], [0.68, 2.34, 12.39], [2.03, 1.95, 12.37], [1.35, 4.68, 12.37], [2.71, 4.29, 12.34], [2.03, 7.03, 12.37], [3.39, 6.64, 12.36], [2.71, 9.38, 12.39], [-5.42, 6.64, 12.38], [3.05, 2.92, 12.34], [4.4, 2.53, 12.33], [3.73, 5.27, 12.34], [5.08, 4.88, 12.34], [4.4, 7.62, 12.36], [-3.73, 4.88, 12.36], [5.42, 3.51, 12.34], [6.78, 3.12, 12.36], [6.1, 5.86, 12.36], [-2.04, 3.12, 12.39], [7.79, 4.1, 12.38], [-0.34, 1.36, 12.4], [-0.79, 4.22, 9.99]]}, "run_times": ["r²SCAN+rVV10 stresses of the perfect crystal, for its lattice, in the DFT code (1 atoms): 8 s on 16 vCPUs (AMD EPYC).", "search for forms and paths on the learned potential PET-MAD, 13 runs (108 to 143 atoms): 2 to 483 s each on 8 vCPUs (AMD EPYC, Intel Xeon).", "search for forms and paths on the learned potential PET-MAD (143 atoms): 2,653 s on 16 vCPUs (AMD EPYC).", "force constants on the learned potential PET-MAD, from which DFT's optimiser starts, 8 runs (142 to 143 atoms): 45 to 176 s each on 8 vCPUs (AMD EPYC, Intel Xeon).", "r²SCAN+rVV10 relaxations of forms, paths and saddles in the DFT code, 10 runs (142 to 143 atoms): 23 to 235 s each on one H100.", "r²SCAN+rVV10 single point, with a search for lower electronic states, in the DFT code, 16 runs (108 to 143 atoms): 39 to 59 s each on one H100.", "rev-vdW-DF2 stresses of the perfect crystal, for its lattice, in the DFT code (1 atoms): 9 s on 16 vCPUs (AMD EPYC).", "rev-vdW-DF2 single point, with a search for lower electronic states, in the DFT code, 2 runs (142 atoms): 359 to 636 s each on 16 vCPUs (AMD EPYC, Intel Xeon).", "RPBE+D4 stresses of the perfect crystal, for its lattice, in the DFT code (1 atoms): 8 s on 16 vCPUs (AMD EPYC).", "RPBE+D4 single point, with a search for lower electronic states, in the DFT code, 2 runs (142 atoms): 345 to 587 s each on 16 vCPUs (AMD EPYC, Intel Xeon).", "rev-vdW-DF2 single point, with a search for lower electronic states, in the DFT code, 9 runs (108 to 143 atoms): 21 to 40 s each on one H100.", "RPBE+D4 single point, with a search for lower electronic states, in the DFT code, 9 runs (108 to 143 atoms): 20 to 28 s each on one H100.", "r²SCAN+rVV10 single point, with a search for lower electronic states, in the DFT code, 2 runs (108 to 142 atoms): 38 to 41 s each on one H200.", "r²SCAN+rVV10 relaxations of forms, paths and saddles in the DFT code, 4 runs (108 to 109 atoms): 309 to 736 s each on 8 vCPUs (AMD EPYC 9755, Intel Xeon 6975P-C)."]}